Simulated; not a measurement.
{"formula": "La17Al4Ge9N33", "space_group": "F-43m", "property": "elastic stiffness", "method": {"name": "r²SCAN, from the stresses under strains of about 1% with the atoms relaxed, at 0 K", "program": "dft", "known_error": "In our tests of r²SCAN on semiconductors and insulators without moments, the bulk modulus was typically 6% from the measured one (167 crystals), and the shear modulus 4%, mostly too high (57)."}, "notes": ["The constants are the independent ones, in Voigt's notation.", "The first three moduli are a polycrystal's, as Hill's means of Reuss's and Voigt's bounds, and they give the sound speeds and the Debye temperature. The hydrostatic bulk modulus is a single crystal's, in the limit of zero pressure. The minimum conductivity is Cahill's estimate of what vibrations alone would carry in the same solid fully disordered, at high temperature, and isn't the crystal's.", "An elastically stable crystal can still have unstable vibrations.", "The remaining notes are on the crystal's structure and ground state.", "The gap in r²SCAN is typically 20 to 30% too narrow, by our tests."], "structure": {"cell": {"a": 15.658}, "sites": [["La", "4a", 0, 0, 0], ["La", "16e", 0.8366, 0.8366, 0.8366], ["La", "24f", 0.2419, 0, 0], ["La", "24g", 0.0428, 0.25, 0.25], ["Al", "16e", 0.4289, 0.4289, 0.4289], ["Ge", "4c", 0.25, 0.25, 0.25], ["Ge", "16e", 0.1153, 0.1153, 0.1153], ["Ge", "16e", 0.6149, 0.6149, 0.6149], ["N", "4b", 0.5, 0.5, 0.5], ["N", "16e", 0.1838, 0.1838, 0.1838], ["N", "16e", 0.682, 0.682, 0.682], ["N", "48h", 0.1393, 0.1393, 0.0029], ["N", "48h", 0.1394, 0.1394, 0.5]], "relaxed_in": "r²SCAN", "starting_structure": "a guess, made by putting other elements into another crystal's structure, and relaxing or resizing it with learned potentials"}, "values": {"bulk_modulus_GPa": 136, "shear_modulus_GPa": 57.7, "young_modulus_GPa": 152, "poisson_ratio": 0.31, "elastically_stable": true, "elastic_constants_GPa": {"C11": 213, "C12": 97.8, "C44": 57.9}, "density_g_per_cm3": 6.2, "hydrostatic_bulk_modulus_GPa": 136, "bulk_modulus_bounds_GPa": [136, 136], "shear_modulus_bounds_GPa": [57.7, 57.7], "universal_anisotropy_index": 0.0, "bulk_over_shear_modulus": 2.36, "young_moduli_along_x_y_z_GPa": [151, 151, 151], "linear_compressibilities_along_x_y_z_per_TPa": [2.45, 2.45, 2.45], "longitudinal_sound_speed_km_per_s": 5.86, "transverse_sound_speed_km_per_s": 3.05, "mean_sound_speed_km_per_s": 3.41, "debye_temperature_K": 410, "minimum_lattice_thermal_conductivity_W_per_m_K": 1.1}, "ground_state": {"method": "r²SCAN", "program": "dft", "energy_above_hull_meV_per_atom": 0, "magnetic_order": "none"}, "run_times": {"this_property": ["r²SCAN relaxation in a fixed cell for the elastic constants, 3 runs (63 atoms, 3×3×3 k-mesh): from 32 s (3 steps) to 2.1 min (7 steps) on 16 vCPUs (AMD EPYC), summing to 4.4 min."]}}